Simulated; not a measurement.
{"formula": "TiNi12", "space_group": "I4/mmm", "property": "Bader charges", "method": {"name": "r²SCAN, with Bader's analysis of the density", "program": "our DFT code", "known_error": "In our tests on over 100 crystals, our DFT code's and VASP's mean charges of an element differed by 0.01 e in the median, and by about 0.3 e at most, in perchlorates, where our DFT code's match a calculation with all the electrons."}, "notes": ["Sites are numbered by element in the order of the structure's list, and are given only where an element's atoms differ by 0.05 e or more.", "A Bader charge is not an oxidation state: in a salt it's usually smaller, and in an alloy it also counts how the atoms share the space.", "Our own script averages the atoms' charges, and gives any maximum of the density on a bond between two like atoms of a non-metal or metalloid to those atoms.", "Electrons between the atoms, as in an electride, count as an atom's unless the density has a maximum there.", "The remaining notes are on the crystal's structure and ground state.", "r²SCAN can give a metal moments that are too large, or that the real one lacks, and can choose the wrong order."], "structure": {"cell": {"a": 7.969, "c": 4.593}, "sites": [["Ti", "2a", 0, 0, 0], ["Ni", "8f", 0.25, 0.25, 0.25], ["Ni", "8i", 0.3504, 0, 0], ["Ni", "8j", 0.2869, 0.5, 0]], "relaxed_in": "r²SCAN", "starting_structure": "a guess, made by putting other elements into a known structure and scaling its cell"}, "values": {"mean_charges_e": {"Ti": 1.6, "Ni": -0.13}, "charges_of_unlike_sites_e": {"Ni1": -0.16, "Ni2": -0.05, "Ni3": -0.19}, "mean_basin_volumes_Å3": {"Ti": 10.5, "Ni": 11.3}}, "ground_state": {"method": "r²SCAN", "program": "our DFT code", "energy_above_hull_meV_per_atom": 163, "magnetic_order": "ferrimagnetic"}, "run_times": {"this_property": ["Our DFT code, r²SCAN single point with Bader charges (13 atoms, 768 k-points, spin-polarised): 1.9 min on 16 vCPUs (Intel Xeon)."]}}